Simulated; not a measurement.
{"formula": "BaGeOF4", "space_group": "Pbcm", "property": "lattice thermal conductivity", "of": {"temperature_K": 300}, "method": {"name": "the phonons' Boltzmann equation with three-phonon, four-phonon and isotope scattering, and wave-like tunnelling between branches, on forces from r²SCAN", "program": "The DFT code, phono3py 4.13 and FourPhonon 1.3, with our own scripts for the force constants", "known_error": "In our test of r²SCAN near 300 K on 44 crystals that are bonded in three dimensions, it lay typically 13% above single crystals' measured values and 50% above polycrystals', and one in ten was off by a factor of 2."}, "notes": ["The crystal is taken as perfectly ordered, and any mixing of its elements on one kind of site, as in a solid solution, would usually lower the conductivity, and greatly if their masses differ widely.", "The conductivity is a mean over directions, for the perfect lattice as it is at 0 K, whether or not that survives to this temperature.", "The force constants were fitted to the forces in 50 randomly displaced supercells, with Born charges found by perturbation theory with r²SCAN.", "The strongest bonds set the cubic forces' share, which says little of a loosely held atom.", "The carriers' medians are weighted by the heat that each mode carries, and that of the free path needn't be the product of the other two. These medians follow whichever modes still carry the heat, so more scattering can raise them.", "The carriers' speed along a direction is only its part that way, and the figures that name no direction are of the mean.", "Branches are counted from the lowest at each wavevector.", "The phonons' mesh has 243 wavevectors, and a listed mode's share of the heat is that of all its equivalent wavevectors together. The modes nearest Γ also stand for the longer waves that the mesh misses, so their shares, and those of the lowest frequencies, depend on the mesh.", "Tunnelling between branches is in the conductivity, and is left out of the shares of the heat and of the medians.", "An element's sites are numbered in the order in which the structure lists them.", "Wavevectors q are in the reciprocal axes of the conventional cell.", "The remaining notes are on the crystal's structure and ground state.", "The gap of a halide in r²SCAN is typically 25 to 35% too narrow, by our tests."], "values": {"conductivity_W_per_m_K": 2.5, "conductivity_by_axis_W_per_m_K": {"a": 1.6, "b": 2.0, "c": 3.8}, "isotopically_pure_conductivity_W_per_m_K": 2.5, "conductivity_in_100_nm_grains_W_per_m_K": 2.0, "conductivity_by_axis_within_one_100_nm_grain_W_per_m_K": {"a": 1.1, "b": 1.6, "c": 3.3}, "frequency_below_which_heat_is_carried_in_100_nm_grains_cm-1": {"50%": 62, "90%": 366}, "percent_of_heat_by_the_lowest_three_branches_in_100_nm_grains": 38, "lattice_thermal_diffusivity_mm2_per_s": 0.99, "isochoric_heat_capacity_MJ_per_m3_K": 2.49, "heat_carriers": {"median_free_path_nm": 12, "median_speed_km_per_s": 2.3, "median_lifetime_ps": 5.5, "percent_of_heat_capacity_that_carries_half_the_heat": 1.3}, "heat_carriers_along_the_best_direction": {"median_speed_km_per_s": 2.0, "median_lifetime_ps": 2.8, "percent_of_heat_capacity_that_carries_half_the_heat": 2.3}, "heat_carriers_along_the_worst_direction": {"median_speed_km_per_s": 1.7, "median_lifetime_ps": 9.9, "percent_of_heat_capacity_that_carries_half_the_heat": 0.2}, "frequency_below_which_heat_is_carried_cm-1": {"50%": 52, "90%": 302}, "percent_of_heat_by_frequency_cm-1": {"0 to 100": 74, "100 to 200": 11, "200 to 300": 5, "300 to 400": 3, "400 to 500": 2, "500 to 600": 2, "over 600": 3}, "percent_of_heat_by_branch": {"1": 14, "2": 19, "3": 12, "4": 7, "5": 14, "6": 1, "7 to 84": 33}, "modes_that_carry_the_most_heat": [{"branch": 3, "at": "q = (1/9, 0, 0)", "equivalent_wavevectors": 2, "frequency_cm-1": 27, "speed_km_per_s": 3.8, "lifetime_ps": 39, "percent_of_heat": 4.0}, {"branch": 5, "at": "q = (0, 1/3, 1/9)", "equivalent_wavevectors": 4, "frequency_cm-1": 52, "speed_km_per_s": 4.3, "lifetime_ps": 12, "percent_of_heat": 3.1}, {"branch": 2, "at": "q = (0, 0, 1/9)", "equivalent_wavevectors": 2, "frequency_cm-1": 17, "speed_km_per_s": 2.5, "lifetime_ps": 56, "percent_of_heat": 2.5}, {"branch": 5, "at": "q = (1/9, 1/3, 1/9)", "equivalent_wavevectors": 8, "frequency_cm-1": 57, "speed_km_per_s": 3.8, "lifetime_ps": 6.6, "percent_of_heat": 2.4}, {"branch": 3, "at": "q = (0, 0, 1/9)", "equivalent_wavevectors": 2, "frequency_cm-1": 36, "speed_km_per_s": 4.4, "lifetime_ps": 16, "percent_of_heat": 2.2}, {"branch": 5, "at": "q = (1/9, 1/3, 0)", "equivalent_wavevectors": 4, "frequency_cm-1": 51, "speed_km_per_s": 4.0, "lifetime_ps": 9.3, "percent_of_heat": 2.2}, {"branch": 1, "at": "q = (0, 1/3, 0)", "equivalent_wavevectors": 2, "frequency_cm-1": 20, "speed_km_per_s": 2.2, "lifetime_ps": 40, "percent_of_heat": 1.9}, {"branch": 2, "at": "q = (0, 1/3, 0)", "equivalent_wavevectors": 2, "frequency_cm-1": 21, "speed_km_per_s": 2.4, "lifetime_ps": 36, "percent_of_heat": 1.9}], "heat_capacity_weighted_anharmonic_linewidth_percent_of_frequency": 2.7, "cubic_forces_at_classical_thermal_displacements_percent_of_harmonic": 16, "four_phonon_percent_of_heat_carrying_phonons_scattering": 9, "tunnelling_percent_of_conductivity": 12}, "structure": {"cell": {"a": 5.304, "b": 13.34, "c": 5.34}, "sites": [["Ba", "4d", 0.2362, 0.1008, 0.25], ["Ge", "4d", 0.1994, 0.8234, 0.25], ["O", "4c", 0.941, 0.25, 0], ["F", "4d", 0.0809, 0.4093, 0.25], ["F", "4d", 0.4902, 0.2689, 0.25], ["F", "8e", 0.321, 0.5837, 0.517]], "relaxed_in": "r²SCAN", "starting_structure": "a guess, made by putting other elements into another crystal's structure, and relaxing or resizing it with learned potentials"}, "ground_state": {"method": "r²SCAN", "program": "dft", "energy_above_hull_meV_per_atom": 0, "magnetic_order": "none"}, "notes_on_the_results": {"notes": ["The conductivity would be 10% higher without four-phonon scattering, and 1% lower in the relaxation-time approximation.", "Our own correction for the longest sound waves, which phono3py's mesh samples poorly, gives 12% of the conductivity.", "The grains' walls are taken to scatter every phonon. The conductivity in grains includes 0.30 W/(m K) of tunnelling, which was calculated again with the walls' scattering added to the modes' widths. The values by axis within one grain include tunnelling.", "Tunnelling isn't calculated again for the mean values without four-phonon scattering and with one isotope of each element, but is held at 0.30 W/(m K).", "By the fitted force constants, the lowest optical mode at Γ is 44 cm⁻¹, moving the atoms mostly along a, with 44% of its kinetic energy on Ba, 27% on Ge and 23% on F; and the lowest mode of the waves that double the cell, at q = (0, 1/2, 0), is 29 cm⁻¹, moving the atoms mostly along a, with 46% of its kinetic energy on Ba, 25% on Ge and 24% on F (12% on F3). Under 40 cm⁻¹ the fit can be off by tens of cm⁻¹, and can hide a weak instability. A mode can be low because its atoms are heavy, so these shares needn't show which atom is held most loosely.", "A separate calculation of its harmonic spectrum, by frozen waves, found no imaginary mode at its own wavevectors."]}, "run_times": {"this_property": ["Drawing of randomly displaced supercells: 2 s on 4 vCPUs (AMD EPYC).", "r²SCAN single point, 44 runs: from 8 s (140 atoms, 1 k-point) to 51 s (140 atoms, 2×2×2 k-mesh) on 16 vCPUs (AMD EPYC), summing to 11 min.", "r²SCAN single point, 10 runs (84 atoms, 2 k-points): 24 to 28 s each on 4 vCPUs (AMD EPYC), summing to 4.5 min.", "r²SCAN DFPT permittivity and Born charges with their ground state (28 atoms, 36 k-points, further k-points of its own for the field's response): 30 s on 16 vCPUs (AMD EPYC).", "phono3py and FourPhonon, phonon Boltzmann transport with three-phonon scattering and randomly sampled four-phonon processes, after a fit of force constants to given forces (28 atoms, 243 three-phonon q-points): 4.7 min on 16 vCPUs (AMD EPYC).", "Together these used 4.6 vCPU-hours."]}}